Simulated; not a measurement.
{"property": "ideal tensile strength", "host": "Rh", "host_structure": "fcc", "load": "tension along [2 2 1]", "series": ["Ideal strengths of fcc Rh", "The ideal strength of fcc crystals in tension along [2 2 1]"], "definition": "The crystal is stretched along [2 2 1], which is z, with its atoms and the other five stresses relaxed. The x axis is along [1 -1 0]. The ideal strength is the first peak of the true stress against the engineering strain, along a path that keeps the cell's periodicity and the symmetry that the load leaves. It is an upper bound for a crystal with no defects, and real ones usually fail far below it.", "method": "r²SCAN, PBEsol and RPBE each relaxed the crystal and followed its own path, in VASP 6.6.1 (a patched build), in a cell of 1 atom with 19,683 k-points and Methfessel–Paxton smearing of 0.16 eV. All values are from plane waves to 600 eV and the PAW dataset Rh_sv_GW. Stresses were corrected for the basis's Pulay stress. An optimiser of ours relaxed whatever the load's symmetry leaves free, until what was left should change the stress by about 1% or 0.02 GPa, though a point, even the peak, can be some 6% high where the crystal is about to give way. The highest point was then nudged, within that symmetry, and relaxed again more tightly. A fall of under 2% or 0.12 GPa isn't counted as a peak. The peak is the highest calculated point, so its strain can be off by half a step, and its stress can be about 2% low. The runs had no spin, and at the highest stress a start from parallel moments found no lower state. r²SCAN's path was tested near its highest stress, and further back if it was unstable there. The test took the phonons by finite displacements (Phonopy), at the 32 wavevectors of a supercell of 32 atoms with 216 k-points, and long waves in every direction from the elastic constants under that stress. It misses instabilities at other wavevectors, and any that has healed by that strain. Wavevectors are in the conventional cell's reciprocal vectors. There is no spin–orbit coupling, zero-point motion or temperature.", "known_errors": "On the cases calculated so far, the main method missed its check against published measurements, most of them taken from abstracts or at second hand: the limit in tension should be at least the strength of the best whiskers, nanowires and sheets, and was 2.4 times that at the median of 31 axes. But it was over 10% below in 5, mostly fcc metals along [1 1 0], whose measurements are themselves doubtful. Over all, the order was right in 84% of the pairs whose measurements differ by over 30%. In a sample of cases, a finer k-mesh with less smearing moved most peaks by under 1%, but several metals' by up to 7%. Where a curve pauses, the mesh can also decide whether that pause counts as the first peak, and so change the value severalfold. Single points in a second code, our DFT code, on the same structures gave most peak stresses within 2%, and all over 1 GPa within 6%. A metal's first slope is less certain than its peak. ", "peak_stress_GPa": {"r2SCAN": 23.5, "PBEsol": 26.4, "RPBE": 21.2}, "agreement": "The methods span 5.2 GPa, or 22% of their mean size.", "strain_at_the_peak_percent": {"r2SCAN": 10.0, "PBEsol": 10.0, "RPBE": 10.0}, "how_the_path_ends": {"r2SCAN, PBEsol and RPBE": "The stress passes through a smooth peak."}, "earlier_instability": "In r²SCAN the path becomes unstable at about 8.0% strain and 22.7 GPa, which is 96% of its highest stress, by a soft phonon at q = (0.5, 0.5, -0.5). Beyond that the crystal would leave this path. It may fail there, or turn into a less symmetric form that carries more, which wasn't followed.", "peak_stress_over_modulus_under_this_load_r2SCAN": 0.051, "unstrained_crystal": {"space_group": "Fm-3m (225)", "conventional_cell_to_which_the_indices_refer": {"r2SCAN": {"a_ang": 3.8}, "PBEsol": {"a_ang": 3.78}, "RPBE": {"a_ang": 3.853}}, "modulus_under_this_load_from_the_elastic_constants_r2SCAN_GPa": 458, "the_same_from_a_parabola_through_the_path's_first_three_points_r2SCAN_GPa": 458, "structure_r2SCAN": {"cell_ang": [[-1.344, -1.344, 1.9], [1.344, -1.344, 1.9], [0.0, 0.896, 2.533]], "atoms_ang": ["Rh 0.000 0.000 0.000"]}}, "path_r2SCAN": {"columns": ["strain_percent", "stress_GPa", "energy_meV_per_atom", "volume_change_percent", "strain_along_x_percent", "strain_along_y_percent", "the_Rh–Rh_bond_that_stretches_most_ang"], "rows": ["0.0 | 0.0 | 0.0 | 0.0 | 0.0 | 0.0 | 2.687", "1.0 | 4.38 | 1.9 | 0.5 | -0.1 | -0.3 | 2.711", "2.5 | 10.2 | 11.3 | 1.4 | -0.3 | -0.8 | 2.749", "5.0 | 17.8 | 41.3 | 2.7 | -0.6 | -1.6 | 2.814", "7.5 | 22.3 | 83.6 | 3.9 | -0.9 | -2.5 | 2.884", "8.8 | 23.3 | 107.2 | 4.3 | -1.0 | -3.1 | 2.922", "10.0 | 23.5 | 131.3 | 4.7 | -1.2 | -3.7 | 2.962", "11.2 | 22.8 | 154.9 | 5.0 | -1.3 | -4.4 | 3.005", "12.5 | 20.5 | 176.7 | 5.0 | -1.4 | -5.3 | 3.051"]}, "tests_of_stability_r2SCAN": {"columns": ["strain_percent", "lowest_phonon", "stiffness_of_the_softest_long_wave_GPa"], "rows": ["5.0 | 2.61 THz at q = (0.5, 0.5, -0.5) | 76.8", "7.5 | 1.05 THz at q = (0.5, 0.5, -0.5) | 33.2", "8.8 | 1.31i THz at q = (0.5, 0.5, -0.5) | 13.4"]}, "path_PBEsol_strain_percent_and_stress_GPa": "0.0 0.01; 1.0 4.72; 2.5 11.0; 5.0 19.2; 7.5 24.4; 8.8 25.7; 10.0 26.4; 11.2 26.2; 12.5 24.1", "path_RPBE_strain_percent_and_stress_GPa": "0.0 0.01; 1.0 3.85; 2.5 8.97; 5.0 15.6; 7.5 19.7; 8.8 20.7; 10.0 21.2; 11.2 20.9; 12.5 19.1", "at_the_highest_stress_r2SCAN": {"space_group": "C2/m (12)", "stresses_xx_yy_zz_yz_xz_xy_GPa_tension_positive": [0.01, 0.0, 23.5, 0.0, 0.0, 0.0], "bonds_in_the_cell_with_their_lengths_unstrained_and_here_ang": ["1 Rh–Rh: 2.69 to 2.96", "2 Rh–Rh: 2.69 to 2.74", "3 Rh–Rh: 2.69 to 2.66"], "structure": {"cell_ang": [[-1.328, -1.294, 2.019], [1.328, -1.294, 2.019], [0.0, 0.863, 2.834]], "atoms_ang": ["Rh 0.000 0.000 0.000"]}}, "run_times": ["r²SCAN relaxation of the crystal, in VASP (1 atoms): 168 s on 16 vCPUs (AMD EPYC).", "r²SCAN relaxations along the path, in VASP, 3 runs (1 atoms): 949 to 1,596 s each on 16 vCPUs (AMD EPYC, Intel Xeon).", "r²SCAN single point at the peak, and a trial of moments, in VASP (1 atoms): 1,779 s on 16 vCPUs (AMD EPYC).", "r²SCAN phonons and stiffness of the unstrained crystal, in VASP (32 atoms): 3,901 s on 32 vCPUs (AMD EPYC).", "r²SCAN phonons and stiffness of the strained crystal, in VASP, 3 runs (32 atoms): 9,602 to 11,957 s each on 32 vCPUs (AMD EPYC).", "PBEsol relaxation of the crystal, in VASP (1 atoms): 27 s on 16 vCPUs (AMD EPYC).", "PBEsol relaxations along the path, in VASP, 2 runs (1 atoms): 389 to 1,300 s each on 16 vCPUs (AMD EPYC).", "RPBE relaxation of the crystal, in VASP (1 atoms): 35 s on 16 vCPUs (AMD EPYC).", "RPBE relaxations along the path, in VASP (1 atoms): 1,032 s on 16 vCPUs (AMD EPYC)."]}